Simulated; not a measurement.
{"property": "how strain changes a point defect's energies", "host": "zinc-blende InP", "formula": "InP", "defect": "Re on a site of In", "symbol": "Re_In", "method": "Plane-wave PAW DFT, in a supercell of 256 sites with one k-point away from Γ, Gaussian smearing of 0.01 eV and no symmetry, at 0 K and without vibrations, dispersion or spin–orbit coupling. Each charge starts from its own lowest site, structure and spin, which a search of many sites, rebonded shapes and random moves had found in r²SCAN and HSE06, without strain. HSE06 relaxed the atoms to 0.005 eV/Å without strain, and to 0.01 at each strain of the series. DD-r²SCAN and r²SCAN each moved the atoms again, without strain. Each method has its own lattice and elastic constants, and its cutoff's middle is 390 eV in HSE06, 450 eV in DD-r²SCAN and 450 eV in r²SCAN. DD-r²SCAN is a dielectric-dependent global hybrid on r²SCAN, whose 10.3% of exact exchange is the inverse of r²SCAN's optical permittivity. Each relaxed cell was searched for lower electronic states, with an open shell's net spin held. A strained one starts from the unstrained structure and magnetic order, so another form may come lower under strain. Dipoles come from the stress less the perfect supercell's, averaged over the defect's own symmetry. Charged formation energies have Kumagai and Oba's correction, with r²SCAN's static permittivity and its slope in the strain. Their dipoles take the band edge's own slope, in place of the program's estimated offset.", "known_error": "Against measurements, and as a share of their mean size, HSE06 missed the volumes of 12 dopants in Si, Ge, GaAs and diamond by 20% on average, the pressure shifts of 16 levels in Si, Ge, GaAs and InP by 19%, and the traceless dipoles of 6 defects in Si and diamond by 26%, with every clear sign right. Most of those levels' shifts are largely the band's own. No other host was checked, and so no oxide or nitride.", "definitions": "Strain and stress are positive in tension. The conventional cell's a lies along x and its b in the plane of x and y, and tensors are listed as xx, yy, zz, yz, xz and xy. The elastic dipole is minus the formation energy's slope in the strain, with the atoms' chemical potentials fixed. The relaxation volume is that energy's slope in the pressure, where 1 Å³ is 6.24 meV/GPa. It's the crystal's change of volume at a fixed number of sites. An atom's listed neighbours are only its nearest, and may leave out bonds that are over about a tenth longer. A charged defect's values depend on where its electrons go, and have the Fermi level tied to the valence band's top unless they name the conduction band. Where a strain splits either edge, dipoles and slopes take its mean, while the series takes the highest valence state and the lowest conduction one. Under biaxial strain the crystal is a film on the named plane with a free face, and under uniaxial stress a bar along the named direction with free sides, both by linear elasticity.", "notes": [], "host_crystal": {"space_group": "F-43m", "a_b_c_Å": {"HSE06": [5.902, 5.902, 5.902], "DD-r²SCAN": [5.892, 5.892, 5.892], "r²SCAN": [5.907, 5.907, 5.907]}, "volume_per_atom_Å3": {"HSE06": 25.7, "DD-r²SCAN": 25.57, "r²SCAN": 25.76}, "bulk_modulus_GPa": {"HSE06": 69, "DD-r²SCAN": 71, "r²SCAN": 68}, "elastic_constants_in_HSE06_GPa": {"C11": 100, "C12": 54, "C44": 47}, "band_gap_eV": {"HSE06": 1.36, "DD-r²SCAN": 1.53, "r²SCAN": 1.03}, "gap_under_pressure_meV_per_GPa": {"HSE06": 88.5, "DD-r²SCAN": 87.7, "r²SCAN": 85.5}, "dipole_to_add_per_unit_charge_for_the_conduction_band_in_HSE06_eV": [6.1, 6.1, 6.1, 0.0, 0.0, 0.0]}, "states": [{"charge": 2, "net_spin_μB": 2, "structure_in_HSE06": {"point_group_within_0.04_Å": "-43m", "in_words": "One Re has 4 P at 2.31 Å, and lies on a site of In, which in the perfect crystal has 4 neighbours at a mean 2.56 Å. The largest moments, in μB, are 1.17 on Re.", "nearest_atoms_Å": ["Re 0.00 0.00 0.00", "P -1.33 -1.33 -1.33", "P 1.33 1.33 -1.33", "P 1.33 -1.33 1.33", "P -1.33 1.33 1.33"]}, "Bader_charges_and_volumes_in_HSE06": "Re +0.69 e and 21.3 Å³; the perfect host's In +0.99 e and 21.4 Å³; the perfect host's P -0.99 e and 30.0 Å³", "elastic_dipole_eV": {"HSE06": [-2.9, -2.9, -2.9, 0.0, 0.0, 0.0], "DD-r²SCAN": [-2.9, -2.9, -2.9, 0.0, 0.0, 0.0], "r²SCAN": [-2.9, -2.9, -2.9, 0.0, 0.0, 0.0]}, "relaxation_volume_Å3": {"HSE06": -6.6, "DD-r²SCAN": -6.6, "r²SCAN": -6.8}, "relaxation_volume_with_the_Fermi_level_at_the_conduction_band_Å3": {"HSE06": 21.8, "DD-r²SCAN": 21.5, "r²SCAN": 20.6}, "slopes_of_the_formation_energy": {"meV_per_%_of_biaxial_strain": {"(0 0 1)": {"HSE06": 27, "DD-r²SCAN": 27, "r²SCAN": 26}}, "meV_per_%_of_strain_under_uniaxial_stress": {"[1 1 0]": {"HSE06": 13, "DD-r²SCAN": 13, "r²SCAN": 13}}}}, {"charge": 1, "net_spin_μB": 1, "structure_in_HSE06": {"point_group_within_0.04_Å": "-43m", "in_words": "One Re has 4 P at 2.31 Å, and lies on a site of In, which in the perfect crystal has 4 neighbours at a mean 2.56 Å. The largest moments, in μB, are 0.63 on Re.", "nearest_atoms_Å": ["Re 0.00 0.00 0.00", "P -1.34 -1.33 -1.33", "P 1.34 1.33 -1.33", "P 1.34 -1.33 1.33", "P -1.34 1.33 1.33"]}, "Bader_charges_and_volumes_in_HSE06": "Re +0.64 e and 21.5 Å³", "elastic_dipole_eV": {"HSE06": [-5.0, -5.0, -5.0, 0.0, 0.0, 0.0], "DD-r²SCAN": [-5.1, -5.1, -5.1, 0.0, 0.0, 0.0], "r²SCAN": [-4.9, -4.9, -4.9, 0.0, 0.0, 0.0]}, "relaxation_volume_Å3": {"HSE06": -11.6, "DD-r²SCAN": -11.4, "r²SCAN": -11.5}, "relaxation_volume_with_the_Fermi_level_at_the_conduction_band_Å3": {"HSE06": 2.6, "DD-r²SCAN": 2.7, "r²SCAN": 2.2}, "slopes_of_the_formation_energy": {"meV_per_%_of_biaxial_strain": {"(0 0 1)": {"HSE06": 47, "DD-r²SCAN": 46, "r²SCAN": 44}}, "meV_per_%_of_strain_under_uniaxial_stress": {"[1 1 0]": {"HSE06": 23, "DD-r²SCAN": 23, "r²SCAN": 22}}}}, {"charge": 0, "net_spin_μB": 0, "structure_in_HSE06": {"point_group_within_0.04_Å": "-43m", "in_words": "One Re has 4 P at 2.32 Å, and lies on a site of In, which in the perfect crystal has 4 neighbours at a mean 2.56 Å.", "nearest_atoms_Å": ["Re 0.00 0.00 0.00", "P -1.34 -1.34 -1.34", "P 1.34 1.34 -1.34", "P 1.34 -1.34 1.34", "P -1.34 1.34 1.34"]}, "Bader_charges_and_volumes_in_HSE06": "Re +0.58 e and 21.7 Å³", "elastic_dipole_eV": {"HSE06": [-6.4, -6.4, -6.4, 0.0, 0.0, 0.0], "DD-r²SCAN": [-6.4, -6.4, -6.4, 0.0, 0.0, 0.0], "r²SCAN": [-6.2, -6.2, -6.2, 0.0, 0.0, 0.0]}, "relaxation_volume_Å3": {"HSE06": -14.7, "DD-r²SCAN": -14.4, "r²SCAN": -14.5}, "slopes_of_the_formation_energy": {"meV_per_%_of_biaxial_strain": {"(0 0 1)": {"HSE06": 59, "DD-r²SCAN": 58, "r²SCAN": 56}}, "meV_per_%_of_strain_under_uniaxial_stress": {"[1 1 0]": {"HSE06": 29, "DD-r²SCAN": 29, "r²SCAN": 28}}}}], "levels": [{"transition": "(+2/+1)", "above_the_valence_band_eV": {"HSE06": 0.2, "DD-r²SCAN": 0.27, "r²SCAN": 0.08}, "growth_of_its_distance_from_the_valence_band_meV_per_GPa": {"HSE06": -31, "DD-r²SCAN": -30, "r²SCAN": -29}, "growth_of_its_distance_from_the_conduction_band_meV_per_GPa": {"HSE06": 120, "DD-r²SCAN": 118, "r²SCAN": 115}}, {"transition": "(+1/0)", "above_the_valence_band_eV": {"HSE06": 0.55, "DD-r²SCAN": 0.59, "r²SCAN": 0.37}, "growth_of_its_distance_from_the_valence_band_meV_per_GPa": {"HSE06": -19, "DD-r²SCAN": -19, "r²SCAN": -19}, "growth_of_its_distance_from_the_conduction_band_meV_per_GPa": {"HSE06": 108, "DD-r²SCAN": 106, "r²SCAN": 104}}], "agreement_of_the_methods": "Each of the defect's volumes and slopes has 3 methods. Of the 15 that aren't close to zero, they agree on every sign, and their range is a median 4% of the largest size. They agree on the order of the charges' volumes.", "series_in_HSE06": {"hydrostatic_pressure": {"volume_change_%": [-1.5, 0.0, 1.5], "pressure_GPa": [1.08, 0.0, -1.0], "band_gap_eV": [1.456, 1.364, 1.272], "charge_+2": {"change_in_formation_energy_meV": [-44, 0, 41], "the_same_at_the_conduction_band_meV": [140, 0, -143], "mean_distance_from_Re_to_its_4_nearest_P_Å": [2.299, 2.306, 2.312]}, "charge_+1": {"change_in_formation_energy_meV": [-76, 0, 74], "the_same_at_the_conduction_band_meV": [15, 0, -18], "mean_distance_from_Re_to_its_4_nearest_P_Å": [2.308, 2.315, 2.321]}, "charge_0": {"change_in_formation_energy_meV": [-97, 0, 94], "mean_distance_from_Re_to_its_4_nearest_P_Å": [2.309, 2.316, 2.323]}, "(+2/+1)_above_the_valence_band_eV": [0.167, 0.2, 0.233], "(+1/0)_above_the_valence_band_eV": [0.534, 0.554, 0.574]}, "biaxial_strain_on_(0 0 1)": {"strain_%": [-2.0, -1.0, 0.0, 1.0, 2.0], "stress_GPa": [-2.05, -0.99, 0.0, 0.94, 1.82], "volume_change_per_unit_strain": 0.93, "band_gap_eV": [1.398, 1.384, 1.364, 1.24, 1.119], "rise_of_the_valence_top_beyond_its_mean_slope_meV": [75, 36, 0, 66, 127], "what_spin–orbit_coupling_would_add_to_that_rise_meV": [-3, -2, 0, -21, -28], "charge_+2": {"change_in_formation_energy_meV": [82, 42, 0, 155, 295], "the_same_at_the_conduction_band_meV": [149, 81, 0, -94, -196], "mean_distance_from_Re_to_its_4_nearest_P_Å": [2.298, 2.302, 2.306, 2.31, 2.314]}, "charge_+1": {"change_in_formation_energy_meV": [-27, -13, 0, 112, 216], "the_same_at_the_conduction_band_meV": [7, 7, 0, -13, -29], "mean_distance_from_Re_to_its_4_nearest_P_Å": [2.305, 2.31, 2.315, 2.319, 2.324]}, "charge_0": {"change_in_formation_energy_meV": [-120, -59, 0, 59, 118], "mean_distance_from_Re_to_its_4_nearest_P_Å": [2.308, 2.312, 2.316, 2.321, 2.325]}, "(+2/+1)_above_the_valence_band_eV": [0.092, 0.145, 0.2, 0.157, 0.122], "(+1/0)_above_the_valence_band_eV": [0.461, 0.508, 0.554, 0.501, 0.455]}, "uniaxial_stress_along_[1 1 0]": {"strain_%": [-1.0, 0.0, 1.0], "stress_GPa": [-0.97, 0.0, 0.94], "volume_change_per_unit_strain": 0.46, "band_gap_eV": [1.339, 1.364, 1.302], "rise_of_the_valence_top_beyond_its_mean_slope_meV": [51, 0, 32], "what_spin–orbit_coupling_would_add_to_that_rise_meV": [-18, 0, -8], "charge_+2": {"change_in_formation_energy_meV": [88, 0, 76], "the_same_at_the_conduction_band_meV": [37, 0, -49], "mean_distance_from_Re_to_its_4_nearest_P_Å": [2.304, 2.306, 2.307]}, "charge_+1": {"change_in_formation_energy_meV": [27, 0, 55], "the_same_at_the_conduction_band_meV": [2, 0, -8], "mean_distance_from_Re_to_its_4_nearest_P_Å": [2.313, 2.315, 2.317]}, "charge_0": {"change_in_formation_energy_meV": [-30, 0, 29], "mean_distance_from_Re_to_its_4_nearest_P_Å": [2.314, 2.316, 2.318]}, "(+2/+1)_above_the_valence_band_eV": [0.139, 0.2, 0.179], "(+1/0)_above_the_valence_band_eV": [0.498, 0.554, 0.528]}}, "run_times": ["HSE06 relaxation and search for lower states of the perfect supercell, in the DFT code (256 atoms): 72 s on one H200.", "HSE06 relaxation and search for lower states, in the DFT code, 3 runs (256 atoms): 81 to 310 s each on one H100.", "HSE06 relaxations and searches for lower states under strain of the perfect supercell, in the DFT code, 3 runs (256 atoms): 112 to 225 s each on one H200.", "HSE06 relaxations and searches for lower states under strain, in the DFT code, 3 runs (256 atoms): 541 to 2,047 s each on one H100.", "DD-r²SCAN relaxation and search for lower states of the perfect supercell, in the DFT code (256 atoms): 83 s on one H200.", "DD-r²SCAN relaxation and search for lower states, in the DFT code, 3 runs (256 atoms): 102 to 251 s each on one H100.", "r²SCAN relaxation and search for lower states of the perfect supercell, in the DFT code (256 atoms): 167 s on 32 vCPUs (AMD EPYC).", "r²SCAN relaxation and search for lower states, in the DFT code, 3 runs (256 atoms): 502 to 1,087 s each on 32 vCPUs (AMD EPYC 9755, Intel Xeon 6975P-C)."]}